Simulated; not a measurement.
{"series": "Adsorption of HfCp(NMe2)3 on rutile TiO₂(110)", "what_changes": "how the surface is ended", "about": "These values are gathered from the members' own records, and the series may have further members that aren't given here. A pair of members is compared in the methods that have both. The methods disagree on it if two put it in opposite orders, each by more than any stated margin, and it's otherwise too close to tell if one is within that margin. Signs are counted likewise. A percentage is null where the mean size is within the margin. Agreement between methods doesn't show that they're right.", "quantities": [{"quantity": "adsorption energy, in eV", "methods_and_checks": ["Plane-wave PAW DFT, with one adsorbate in a periodic slab's cell. A learned potential proposed the poses, r²SCAN+rVV10 relaxed the best, and the other functionals took its lowest structure, which they relaxed again on metals and left as it was elsewhere, so another form may be lower in them. Each value is for the lowest structure found in which the adsorbate stays whole, counted from the clean slab and the free adsorbate, and is negative for binding. A member that reacted in every start, or in effect in its lowest structure, is missing. Reactions weren't searched for and no barrier was calculated, so a member with no remark on a lower product may be only metastable too. Members can also differ in their cell, as each one's coverage shows, and unlike surfaces in their slab's thickness and in how fully they're ended."], "members": [{"member": "bare rutile TiO₂(110)", "note": "0.9 per nm²; N bonded to the surface's Ti at 2.20 Å; the search also met a lower product of a reaction, at -2.85 eV in r²SCAN+rVV10; its class is unchecked against measurements", "r²SCAN+rVV10": -1.34, "rev-vdW-DF2": -0.98, "RPBE-D3": -1.23, "HSE06-D3": -1.57, "ωB97M-V": -1.5}, {"member": "chlorinated rutile TiO₂(110), with 2.6 terminal Cl and 2.6 bridging Cl per nm²", "note": "0.9 per nm²; no bond to the surface; its class is unchecked against measurements; its own record has a doubt", "r²SCAN+rVV10": -1.34, "rev-vdW-DF2": -1.19, "RPBE-D3": -1.28, "HSE06-D3": -1.31}, {"member": "fluorinated rutile TiO₂(110), with 5.2 terminal F and 5.2 bridging F per nm²", "note": "0.9 per nm²; Hf bonded to the surface's F at 2.20 Å; counted from a metastable form of the clean slab; the search also met a lower product of a reaction, at -3.20 eV in r²SCAN+rVV10; that product may have a partly filled band, so its energy may depend more than usual on the coverage; its class is unchecked against measurements; its own record has a doubt", "r²SCAN+rVV10": -1.55, "rev-vdW-DF2": -1.22, "RPBE-D3": -1.31, "HSE06-D3": -1.23}], "agreement": {"margin": 0.05, "all methods": {"on_each_member's_sign": {"agree": 3, "disagree": 0}, "on_each_pair's_order": {"agree": 0, "disagree": 3}}, "rev-vdW-DF2 against r²SCAN+rVV10": {"on_each_member's_sign": {"agree": 3, "disagree": 0}, "on_each_pair's_order": {"agree": 1, "disagree": 0, "too_close_to_tell": 2}, "mean_difference": 0.28, "mean_absolute_difference_as_percent_of_the_mean_size": 19.9, "mean_absolute_difference_in_changes_between_members_as_percent_of_their_mean_size": 100.0}, "RPBE-D3 against r²SCAN+rVV10": {"on_each_member's_sign": {"agree": 3, "disagree": 0}, "on_each_pair's_order": {"agree": 1, "disagree": 0, "too_close_to_tell": 2}, "mean_difference": 0.137, "mean_absolute_difference_as_percent_of_the_mean_size": 9.7, "mean_absolute_difference_in_changes_between_members_as_percent_of_their_mean_size": 85.7}, "HSE06-D3 against r²SCAN+rVV10": {"on_each_member's_sign": {"agree": 3, "disagree": 0}, "on_each_pair's_order": {"agree": 0, "disagree": 2, "too_close_to_tell": 1}, "mean_difference": 0.04, "mean_absolute_difference_as_percent_of_the_mean_size": 13.7, "mean_absolute_difference_in_changes_between_members_as_percent_of_their_mean_size": 261.9}}}]}